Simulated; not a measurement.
{"formula": "AgAlSiSe4", "space_group": "I-4", "property": "surface energy and band edges", "of": {"face": "(1 1 0)", "terminations": ["half a plane of Se, with Al at 0.22 Å beneath it as cut", "half a plane of Se, with AgSiSe2 at 1.82 Å beneath it as cut"]}, "method": {"name": "r²SCAN+rVV10 on a slab, with HSE06 for the band edges that are marked so", "program": "dft", "known_error": "We haven't tested such a face's values against measurement."}, "notes": ["The surface stress is rough: in our test on one face of a metal, it went from 0.8 to 1.9 N/m with the mesh and the thickness.", "The cut leaves half of one plane on each side, and a face that ends in a whole plane can have very different values.", "The cut breaks 3.6 Ag–Se (2.64 Å), 3.6 Al–Se (2.41 Å) and 1.2 Si–Se (2.29 Å) bonds per nm², for the two new faces together.", "The slab's two sides differ, so its energy and stress are their means, and any pair of numbers is in the order of the terminations.", "The slab is bare and stoichiometric. A learned potential (PET-OMat) chose its cut and starting positions, from which r²SCAN+rVV10 relaxed it, with its middle held. A reconstruction may have been missed.", "The remaining notes are on the crystal's structure and ground state.", "r²SCAN+rVV10 puts Cu's and Ag's filled d levels too high, so such a compound's gap is typically 0.6 to 1.1 eV too narrow, and can close."], "caution": "Some of these results are doubtful; see the notes after them.", "structure": {"cell": {"a": 5.766, "c": 10.184}, "sites": [["Ag", "2a", 0, 0, 0], ["Al", "2c", 0, 0.5, 0.25], ["Si", "2b", 0, 0, 0.5], ["Se", "8g", 0.2166, 0.2304, 0.6354]], "relaxed_in": "r²SCAN+rVV10", "starting_structure": "a guess, made by putting other elements into a structure that a learned potential had relaxed, and scaling its cell", "slab": {"atoms": 84, "thickness_A": 24.5, "surface_cell": {"a": 8.15, "b": 10.18, "gamma": 90.0}}}, "values": {"mean_surface_energy_J_per_m2": 0.82, "ionisation_energy_eV": null, "electron_affinity_eV": null, "mean_tensile_surface_stress_averaged_over_directions_N_per_m": 0.8, "outer_atoms_move_out_from_slab_middle_A": [{"Se": 0.9}, {"Se": 0.02}]}, "ground_state": {"method": "r²SCAN+rVV10", "program": "dft", "energy_above_hull_meV_per_atom": 0, "magnetic_order": "none"}, "notes_on_the_results": {"notes": ["Once relaxed, the slab seems to have an electric field inside, which tilts its levels from one face to the other. So its levels are unreliable, and aren't given as values.", "Relaxing forms new Al–Se bonds of 2.33 Å in place of severed ones.", "It moves Al atoms by up to 1.9 Å, so the values are of a face that has rearranged, and may no longer end as it was cut.", "The slab has next to no gap, because its faces have states of their own or charge passes between them. Moments or a larger reconstruction could open a gap and lower the energy.", "The surface stress isn't converged with thickness: a thinner slab gives 0.5 N/m.", "Another cut of this face, which the learned potential puts about as low or lower, wasn't calculated to the end or failed a check."]}, "run_times": {"this_property": ["The learned potential PET-OMat, first guess at the structure, which DFT may not use (7 atoms): 10 s on 4 vCPUs (Intel Xeon).", "The learned potential PET-OMat, screening and relaxations of candidate slabs, 4 runs (at most 128 atoms): from 50 s (1 face) to 4.6 min (13 faces) on 16 vCPUs, summing to 7.9 min.", "r²SCAN+rVV10 single point, 24 runs: from 25 s (28 atoms, 16 k-points, cell with vacuum) to 9.3 min (84 atoms, 42 k-points, cell with vacuum) on 16 vCPUs (Intel Xeon), summing to 62 min.", "r²SCAN+rVV10 single point, 6 runs: from 17 s (7 atoms, 96 k-points) to 29 s (14 atoms, 48 k-points) on 4 vCPUs (Intel Xeon), summing to 2.2 min.", "r²SCAN+rVV10 relaxation in a fixed cell, 5 runs (cell with vacuum): from 73 s (42 atoms, 6 k-points, 6 steps) to 15 min (84 atoms, 20 k-points, 13 steps) on 16 vCPUs (Intel Xeon), summing to 28 min.", "r²SCAN+rVV10 single point with band energies, 2 runs (cell with vacuum): 2.5 min (56 atoms, 8 k-points, bands at 22 k-points) and 12 min (84 atoms, 42 k-points, bands at 17 k-points) on 16 vCPUs (Intel Xeon).", "r²SCAN+rVV10 single point with band energies (7 atoms, 4×4×4 k-mesh, bands at 1 k-point): 11 s on 4 vCPUs (Intel Xeon).", "HSE06 single point with band energies (7 atoms, 4×4×4 k-mesh, bands at 4 k-points): 26 s on 16 vCPUs (AMD EPYC).", "HSE06 single point, 2 runs (6 k-points, cell with vacuum): 4.7 min (42 atoms) and 12 min (56 atoms) on 16 vCPUs (Intel Xeon).", "Together these used 35 vCPU-hours.", "These runs were for 6 cuts of its faces together."]}}